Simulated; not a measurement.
{"film": "amorphous InGaZnO₄ of low density (4.75 g/cm³)", "defect": "one added Cl", "series": "Added Cl atoms in amorphous InGaZnO₄ of low density (4.75 g/cm³), from site to site", "method": "Plane-wave PAW DFT in our DFT code, at the one k-point (¼, ¼, ¼) and at the film's own fixed lattice. r²SCAN found the structures, with the middle of a smooth cutoff at 330 eV in the searches and then at 540 eV. HSE06, DD-PBE0 and HISS are single points at those structures, at 510 eV. DD-PBE0 has 1/ε∞ = 0.337 of exact exchange, by the film's calculated ε∞, and HISS is a double range-separated hybrid. An even number of electrons was relaxed without spin, and then tested for a lower magnetic state in r²SCAN, but not in the hybrids. \"HSE06, relaxed\" is no single point, but has each structure converged again in HSE06. At each charge DFT relaxed starting structures about the site. Where a first round of those gave a form of the wanted sort, with an even number of electrons, a learned potential proposed more. The lowest form of that sort was taken, which needn't be the lowest in the cell. Where hops were searched, it then settled, step by step, into any lower minimum that it reaches with its charge kept, either over less than 0.2 eV or, if that minimum is no hop away, by a way no higher than its lowest hop. The film wasn't annealed about it. Only the ion Cl⁻ was searched, between the film's atoms or in the place of an O that it pushes out. The first starts lay within about 3.5 Å of the chosen O, and were followed wherever they relaxed to. A hop moves the defect by over 1.5 Å, or changes which anions are bonded to each other. It keeps its charge all the way, and in r²SCAN has a barrier back of at least 0.15 eV. Ways on which the charge leaves for a band weren't aimed at, and don't count. A move of under 2.5 Å counts only if the ion both loses a metal and gains one. Changing places with an O was hardly searched. A hop may only cross the void that it's in, and leaving that can take several times as much, so the lowest doesn't show how mobile it is. A hop's barrier is r²SCAN's highest saddle over the start, with no zero-point energy or correction for images. Where it has several, those within 0.1 eV of that one were tested too, and some lower ones, as where its prefactor is large. Its rate adds the waiting time over any of them that lengthens the wait by a quarter or more in some method. An untested one may still be the slowest. A rate is along that one way, and counts no time in any minimum but the start. A hop's end may fall further. A single hop may be undone, so these aren't the activation energies of diffusion. Climbing-image nudged elastic bands (NEBs) ran towards the likeliest neighbouring minima. A saddle was sought at each hump, and any that converged was relaxed down both sides, until saddles, or NEBs with no hump, joined the two ends, or a few rounds had run. The lowest hops found are given, with each sort of end in turn. Rates are from harmonic transition-state theory with quantum modes and no thermal expansion, times Skodje and Truhlar's tunnelling factor for a parabolic barrier. A prefactor is one saddle's rate divided by exp(−barrier/kT), so it includes the zero-point energy, which the barrier leaves out. Every method's rate has r²SCAN's prefactor, in which any other mode within 15 cm⁻¹ of zero counts as 15. The modes are the whole cell's, at the lower cutoff. Structures and charges are r²SCAN's. A way that was still unjoined after a few rounds of NEBs was dropped, unless those put it under every joined hop, in which case more were run. In, Ga and Zn count as bonded to O, F or N within 2.65, 2.35 and 2.5 Å, and to Cl within 0.35 more. Two anions are bonded within 2.1 Å, or 2.3 with Cl. A metal's count of O leaves out an added O₂. Its bond to O is broken or made if it passes that length by 0.15 Å on both sides.", "film's_making": "The film is modelled by 8 cubic, periodic and stoichiometric cells of 168 atoms, with no surface and no hydrogen of their own. A learned potential cooled each from a melt, at 10 K/ps from 1,900 to 700 K, in a swollen box that it then released, which left it less dense, with wider voids. r²SCAN relaxed the cells to zero pressure, though a cube keeps a shear stress of about 1 GPa, and aged them: it put a vacancy (neutral, and +2) or a proton at each O, or a hydride beside each metal atom, relaxed, undid that and relaxed again, and kept any form that was over 0.04 eV lower with no O–O or metal–metal bond. A wider search can still find lower ones. A sputtered or ALD film isn't made so, and its structure may differ.", "known_errors": "At 14 sites of seven such defects in two compositions, r²SCAN's search was repeated with about twice the starts and paths. Two, of F and Cl in an O's place, found lower starts and hadn't ended. Of the others' 14 lowest barriers, eight stayed within 0.05 eV, and six fell, by 3 to 23%, so a lower hop is often missed. Converged again in cells four times as large, in r²SCAN at the lower cutoff, 13 barriers moved by 0.06 eV (root mean square; 4% of their mean), and one of them by about 20%. Another, which moves 26 atoms, didn't converge there. At the same structures, 94 r²SCAN barriers, none of them O₂'s, differed in VASP by 0.05 eV (root mean square; 4% of their mean), and the oxide ion's by 9%. Against the RPA at the same structures, 131 barriers of F, Cl, N₂ and the oxide ion differed by 8% in r²SCAN, 4% in HSE06, 5% in DD-PBE0 and 14% in HISS (root mean squares, over their mean of 1.3 eV). These defects' prefactors weren't tested, and nor was the harmonic approximation.", "lab_check": "We know of no measured barrier or rate that is surely this defect's, so these values are unchecked.", "cell": {"atoms": "In24 Ga24 Zn24 O96", "side_Å": 13.84, "film's_density_g/cm³": 4.75}, "site": "cell 6, site 102, an O that was chosen at random, apart from its cell's others", "charges": [{"charge": "−1", "start": {"it_is": "a chloride ion", "its_anions": [{"atom": "Cl", "its_metals_(and_how_many_O_each_has)": "Zn at 2.24 Å (3 O), Zn at 2.67 Å (4 O)", "Bader_charge_e": -0.67}]}, "search": "21 relaxations at neighbouring places, 18 NEBs and 13 saddles, some of which may be the same", "hops": [{"hop": "Cl moves to another place", "its_move_Å": 3.51, "its_metals": {"kept": "Zn", "lost": "Zn", "gained": "In"}, "saddles_on_the_way": 2, "film's_change": {"furthest_move": "Cl by 3.51 Å", "move_over_0.5_Å": "1 Cl, 11 O, 2 Zn and 1 Ga", "bonds_broken": "3 In–O, 1 Ga–O and 3 Zn–O", "bonds_made": "3 In–O, 2 Ga–O and 1 Zn–O"}, "saddle": {"its_unstable_mode_moves_most": "O", "its_anions": [{"atom": "Cl", "its_metals_(and_how_many_O_each_has)": "Zn at 2.31 Å (2 O), In at 2.77 Å (4 O)", "Bader_charge_e": -0.66}], "moving_O's_metals": "Ga at 1.79 Å (4 O), In at 2.06 Å (5 O)", "atoms_within_3.5_Å_of_the_moving_O_xyz": "O 0.00 0.00 0.00; Ga 0.21 -0.40 -1.73; In 0.99 1.65 0.74; Zn 1.25 -1.43 1.80; O 1.19 2.10 -1.37; O 1.87 -2.13 0.11; O 1.20 0.47 2.55; O -1.20 0.55 -2.65; In -0.97 2.36 -1.61; O -0.72 2.93 0.41; O -0.51 -2.07 -2.18; O -1.72 -2.75 0.25; O 1.49 -0.54 -3.12", "imaginary_wavenumber_cm⁻¹": 63}, "end": {"it_is": "a chloride ion", "its_anions": [{"atom": "Cl", "its_metals_(and_how_many_O_each_has)": "Zn at 2.32 Å (2 O), In at 2.65 Å (4 O)", "Bader_charge_e": -0.63}]}, "end_over_the_start_eV": {"r²SCAN": 1.22, "HSE06": 1.21, "DD-PBE0": 1.33, "HISS": 1.42, "HSE06, relaxed": 1.21}, "barrier_eV": {"r²SCAN": 1.56, "HSE06": 1.54, "DD-PBE0": 1.62, "HISS": 1.66, "HSE06, relaxed": 1.57}, "barrier's_range_across_methods": {"eV": 0.12, "percent_of_their_mean": 8}, "zero-point_change_eV": 0.0, "rates": {"100 °C": {"prefactor_THz": 0.51, "log10_of_the_rate_per_second": {"r²SCAN": -9.4, "HSE06": -9.1, "DD-PBE0": -10.1, "HISS": -10.7, "HSE06, relaxed": -9.5}, "range_in_decades": 1.7}, "250 °C": {"prefactor_THz": 0.54, "log10_of_the_rate_per_second": {"r²SCAN": -3.3, "HSE06": -3.1, "DD-PBE0": -3.8, "HISS": -4.3, "HSE06, relaxed": -3.4}, "range_in_decades": 1.2}, "400 °C": {"prefactor_THz": 0.55, "log10_of_the_rate_per_second": {"r²SCAN": 0.1, "HSE06": 0.2, "DD-PBE0": -0.4, "HISS": -0.7, "HSE06, relaxed": 0.0}, "range_in_decades": 0.9}}, "notes": ["Much of the cell rearranges on the way, so its barrier and prefactor may depend strongly on the cell's size."]}, {"hop": "Cl moves to another place", "its_move_Å": 3.48, "its_metals": {"kept": "none", "lost": "Zn2", "gained": "InZn2"}, "saddles_on_the_way": 1, "film's_change": {"furthest_move": "Cl by 3.48 Å", "move_over_0.5_Å": "1 Cl, 2 O and 3 Zn", "bonds_broken": "3 Zn–O"}, "saddle": {"its_unstable_mode_moves_most": "Cl", "its_anions": [{"atom": "Cl", "its_metals_(and_how_many_O_each_has)": "Zn at 2.45 Å (3 O)", "Bader_charge_e": -0.74}], "atoms_within_3.5_Å_of_the_moving_Cl_xyz": "Cl 0.00 0.00 0.00; Zn 0.07 -0.10 2.45; O -1.04 -1.70 2.41; O -2.47 -0.08 -2.11; O 1.89 0.15 2.71; Zn 2.47 1.43 1.70; In -0.13 -3.12 1.34; Ga -2.02 -1.84 -2.05", "imaginary_wavenumber_cm⁻¹": 49}, "end": {"it_is": "a chloride ion", "its_anions": [{"atom": "Cl", "its_metals_(and_how_many_O_each_has)": "Zn at 2.51 Å (3 O), Zn at 2.53 Å (3 O), In at 2.79 Å (4 O)", "Bader_charge_e": -0.7}]}, "end_over_the_start_eV": {"r²SCAN": 1.44, "HSE06": 1.43, "DD-PBE0": 1.45, "HISS": 1.43, "HSE06, relaxed": 1.45}, "barrier_eV": {"r²SCAN": 2.17, "HSE06": 2.11, "DD-PBE0": 2.16, "HISS": 2.14}, "barrier's_range_across_methods": {"eV": 0.06, "percent_of_their_mean": 3}, "zero-point_change_eV": 0.04, "rates": {"100 °C": {"prefactor_THz": 1.8, "log10_of_the_rate_per_second": {"r²SCAN": -17.1, "HSE06": -16.3, "DD-PBE0": -16.9, "HISS": -16.7}, "range_in_decades": 0.8}, "250 °C": {"prefactor_THz": 2.4, "log10_of_the_rate_per_second": {"r²SCAN": -8.6, "HSE06": -8.0, "DD-PBE0": -8.4, "HISS": -8.3}, "range_in_decades": 0.6}, "400 °C": {"prefactor_THz": 2.7, "log10_of_the_rate_per_second": {"r²SCAN": -3.8, "HSE06": -3.4, "DD-PBE0": -3.7, "HISS": -3.6}, "range_in_decades": 0.5}}, "notes": ["At the saddle, relaxing in HSE06 led to another structure, with a move of 0.7 Å, so that has no value."]}], "barriers_of_the_other_hops_that_were_found,_in_r²SCAN_at_the_lower_cutoff_eV": [2.73]}], "note_on_the_runs": "A run of rough relaxations has up to four, with the time of all and the steps of the longest.", "run_times": ["rough r²SCAN relaxations of a search, in our DFT code, 6 runs (169 atoms): 282 to 1,166 s each on 4 vCPUs (AMD EPYC, Intel Xeon).", "rough r²SCAN bands, with their saddles and descents, in our DFT code, 18 runs (169 atoms): 253 to 6,383 s each on 4 vCPUs (AMD EPYC, Intel Xeon).", "r²SCAN saddle search and single point, in our DFT code, 2 runs (169 atoms): 359 to 421 s each on 8 vCPUs (AMD EPYC).", "single points in HSE06, DD-PBE0, HISS, with the search for lower states, in our DFT code, 4 runs (169 atoms): 48 to 76 s each on one H100.", "HSE06 saddle search and single point, in our DFT code, 2 runs (169 atoms): 47 to 51 s each on one H100.", "r²SCAN relaxation and single point, in our DFT code, 2 runs (169 atoms): 274 to 292 s each on 8 vCPUs (AMD EPYC).", "HSE06 relaxation and single point, in our DFT code, 2 runs (169 atoms): 28 s each on one H100.", "the whole cell's rough r²SCAN force constants, by finite differences, in our DFT code, 3 runs (169 atoms): 241 to 270 s each on one H100."]}